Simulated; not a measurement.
{"formula": "Sr3MgRu2O9", "space_group": "P2_1/c", "property": "magnetic ordering temperature, exchange couplings and magnons", "method": {"name": "r²SCAN linear response, with a classical Monte Carlo", "program": "The DFT code and UppASD 6.0.2"}, "notes": ["The spins are turned slightly, with all the electrons free to relax, and the energy is mapped on E = −Σ J e·e over pairs of unit vectors, so a positive J favours parallel spins.", "The magnons are from linear spin-wave theory without anisotropy.", "The Curie–Weiss temperature is much rougher than an ordering temperature, and can have the wrong sign where couplings compete.", "A coupling's neighbours are the number of such pairs that an atom of its first site has, on average.", "With the same couplings, quantum spins S would have mean-field and Curie–Weiss temperatures (S + 1)/S times as large as these classical ones.", "An element's sites are numbered as they come in the structure.", "The remaining notes are on the crystal's structure and ground state.", "r²SCAN can choose the wrong magnetic order, or give one to a crystal that really has none."], "caution": "The crystal's structure or ground state is in some doubt; see the notes after the results.", "values": {"neel_temperature_K": 186, "mean_field_temperature_K": 340, "curie_weiss_temperature_K": -565, "model_keeps_the_order": true, "magnon_bandwidth_meV": 72, "fastest_magnon_speed_km_per_s": 37, "slowest_magnon_speed_km_per_s": 16, "mean_spins_with_what_they_induce_μB": {"Ru1": 2.73, "Ru2": 2.73}, "chief_couplings": [{"pair": "Ru1–Ru2", "distance_Å": 3.97, "neighbours": 3, "spins": "opposed", "J_meV": -30.4}, {"pair": "Ru2–Ru2", "distance_Å": 5.51, "neighbours": 2, "spins": "opposed", "J_meV": -8.2}, {"pair": "Ru2–Ru2", "distance_Å": 5.55, "neighbours": 1, "spins": "opposed", "J_meV": -7.7}, {"pair": "Ru2–Ru2", "distance_Å": 5.55, "neighbours": 6, "spins": "parallel", "J_meV": -5.1}, {"pair": "Ru1–Ru1", "distance_Å": 5.51, "neighbours": 2, "spins": "opposed", "J_meV": -8.4}, {"pair": "Ru1–Ru1", "distance_Å": 5.55, "neighbours": 1, "spins": "opposed", "J_meV": -7.8}, {"pair": "Ru1–Ru1", "distance_Å": 5.55, "neighbours": 6, "spins": "parallel", "J_meV": -5.0}]}, "structure": {"cell": {"a": 13.658, "b": 5.549, "c": 9.631, "beta": 90.33}, "sites": [["Sr", "4e", 0.0821, 0.0079, 0.666], ["Sr", "4e", 0.2496, 0.508, 0.5002], ["Sr", "4e", 0.4192, 0.0089, 0.3326], ["Mg", "2a", 0, 0, 0], ["Mg", "2b", 0.5, 0, 0], ["Ru", "4e", 0.1646, 0.4997, 0.8334], ["Ru", "4e", 0.3354, 0.5005, 0.1668], ["O", "4e", 0.0726, 0.0016, 0.1855], ["O", "4e", 0.0903, 0.7305, 0.9324], ["O", "4e", 0.0983, 0.245, 0.9241], ["O", "4e", 0.2373, 0.7358, 0.2377], ["O", "4e", 0.2464, 0.2368, 0.2289], ["O", "4e", 0.2659, 0.5023, 0.9834], ["O", "4e", 0.3992, 0.4979, 0.3419], ["O", "4e", 0.416, 0.744, 0.6046], ["O", "4e", 0.4244, 0.2303, 0.596]], "relaxed_in": "r²SCAN", "starting_structure": "a guess, made by putting other elements into another crystal's structure, and relaxing or resizing it with learned potentials"}, "ground_state": {"method": "r²SCAN", "program": "dft", "energy_above_hull_meV_per_atom": 0, "magnetic_order": "antiferromagnetic"}, "notes_on_the_results": {"notes": ["In this calculation it is an insulator. The moments on O1 (0.19 μB), O2 (0.19 μB), O3 (0.19 μB), O7 (0.19 μB), O8 (0.19 μB) and O9 (0.19 μB) count as induced, and not as spins. Induced moments are by Hirshfeld's partitioning.", "All of one atom's couplings add up to: Ru1 +88.4, Ru2 +87.3 meV. In such a sum each counts as positive where it favours this order. The model fades them out between 7 and 14 Å, and each sum is of the faded ones, though the chief couplings are given whole. In the model, parallel spins lie 117 meV per spin above this order, with the structure held.", "In the model this order is stable against every small turn, so no spiral, canting or other order lies lower.", "The response is on a k-mesh of 30 points, with a smearing of 0.05 eV.", "Moments on 4d and 5d elements, here Ru, often shrink when they're turned far, which this model leaves out.", "The remaining notes are on the crystal's structure and ground state.", "Without a U, the gap in r²SCAN of a compound with moments on an open d shell can be several times too narrow.", "The ground state leaves out spin–orbit coupling, which is strong on Ru, and can change or remove the moments, and with them the order and any gap."]}, "run_times": {"this_property": ["r²SCAN single point (60 atoms, 24 k-points, spin-polarised, light settings): 36 s on 16 vCPUs (AMD EPYC).", "r²SCAN single point with exchange couplings (60 atoms, 30 k-points, spin-polarised): 39 min on 16 vCPUs (Intel Xeon).", "UppASD, classical Heisenberg Monte Carlo temperature scan with the model's ground state and spin waves (8 spins and 472 couplings per cell, supercells of some thousands of spins): 1.8 min on 2 vCPUs (AMD EPYC).", "Together these used 11 vCPU-hours."]}}